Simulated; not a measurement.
{"formula": "NiRh6Al5", "space_group": "Cmmm", "property": "orbital make-up of the electronic states", "method": {"name": "r²SCAN, with Löwdin's projections of the states", "program": "our DFT code", "known_error": "In our tests on 61 crystals, our DFT code and VASP agreed within 0.05 eV on a centre and 1 point on a share nine times in ten, but another choice of orbitals often changes a share by 10 to 60% of itself, and typically moves a centre by 0.1 eV, or by 0.3 for an early metal's d and 0.7 for a metal's p."}, "notes": ["Our DFT code projects the states on free atoms' orbitals, made orthogonal by Löwdin's method, and our own script averages over energy, so counts and shares are approximate.", "A shell's centre is the mean energy of the middle 80% of its filled states, over all its element's atoms, and its marks are the means around their 10% and 90% points. Its count includes its share of the bonds, so a formally empty shell has one too.", "Energies are from the Fermi level, and states are counted down to −12 eV, or −17 for Al 3p. A shell may have gaps between its marks, so its centre is a mean and needn't be a level. Weight in a distant band can pull a mark far out, and the centre too.", "Densities of states are of both spins, and are converged to about 5%, except beside narrow peaks and in dips. Those at the Fermi level are averaged over about 0.1 eV, so beside a steep edge they take in its tail.", "The rest of the states lies in shells that aren't named, such as most elements' outer s, or in no orbital, as between the atoms. Most metals' empty p shells aren't projected on, so their neighbours' counts and shares take in part of that weight.", "The remaining notes are on the crystal's structure and ground state.", "r²SCAN can give a metal moments that are too large, or that the real one lacks, and can choose the wrong order."], "structure": {"cell": {"a": 4.206, "b": 12.586, "c": 5.929}, "sites": [["Ni", "2a", 0, 0, 0], ["Rh", "4l", 0, 0.5, 0.2516], ["Rh", "8n", 0, 0.1677, 0.2506], ["Al", "2d", 0, 0, 0.5], ["Al", "4i", 0, 0.3362, 0], ["Al", "4j", 0, 0.3332, 0.5]], "relaxed_in": "r²SCAN", "starting_structure": "a guess, made by putting other elements into another crystal's structure, and relaxing or resizing it with learned potentials"}, "values": {"filled_shells": {"Ni 3d": {"electrons_per_atom": 8.6, "centre_eV": -2.31, "lower_mark_eV": -4.4, "upper_mark_eV": -0.8}, "Rh 4d": {"electrons_per_atom": 8.5, "centre_eV": -3.16, "lower_mark_eV": -5.5, "upper_mark_eV": -1.4}, "Al 3p": {"electrons_per_atom": 2.1, "centre_eV": -4.46, "lower_mark_eV": -7.7, "upper_mark_eV": -1.5}}, "states_at_the_fermi_level_per_eV_per_atom": 0.23, "mean_states_per_eV_per_atom_in_ranges_from_the_fermi_level": {"−1.5 to 0 eV": 0.55, "−0.3 to 0 eV": 0.24, "0 to 0.3 eV": 0.39, "0 to 1.5 eV": 0.41}, "shares_at_the_fermi_level_percent": {"Rh 4d": 58, "Ni 3d": 26, "Al 3p": 11, "the rest": 5}, "states_at_the_fermi_level_per_eV_per_atom_of_its_element": {"Ni 3d": 0.72, "Rh 4d": 0.27, "Al 3p": 0.061}}, "ground_state": {"method": "r²SCAN", "program": "our DFT code", "energy_above_hull_meV_per_atom": 0, "magnetic_order": "antiferromagnetic"}, "notes_on_the_results": {"notes": ["Within 1.5 eV of the Fermi level the density of states, per eV and atom and averaged over about 0.1 eV, is highest (1.10) at the lower end of that range. Within 1.5 eV of the Fermi level it is lowest (0.22) at −0.05 eV."]}, "run_times": {"this_property": ["Our DFT code, r²SCAN single point with density of states (24 atoms, 162 k-points, 1,056-point k-mesh for the density of states, spin-polarised): 2.5 min on 16 vCPUs (AMD EPYC)."]}}